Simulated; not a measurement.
{"formula": "RaPdF6", "space_group": "R-3m", "property": "orbital make-up of the electronic states", "method": {"name": "r²SCAN, with Löwdin's projections of the states", "program": "our DFT code", "known_error": "In our tests on 61 crystals, our DFT code and VASP agreed within 0.05 eV on a centre and 1 point on a share nine times in ten, but another choice of orbitals often changes a share by 10 to 60% of itself, and typically moves a centre by 0.1 eV, or by 0.3 for an early metal's d and 0.7 for a metal's p."}, "notes": ["Our DFT code projects the states on free atoms' orbitals, made orthogonal by Löwdin's method, and our own script averages over energy, so counts and shares are approximate.", "A shell's centre is the mean energy of the middle 80% of its filled states, over all its element's atoms, and its marks are the means around their 10% and 90% points. Its count includes its share of the bonds, so a formally empty shell has one too.", "What a shell has below the lowest energy that is counted, as in the 2s bands of N, O and F, is left out, so its count can be short.", "Energies are from the valence-band top, and states are counted down to −12 eV. A shell may have gaps between its marks, so its centre is a mean and needn't be a level. Weight in a distant band can pull a mark far out, and the centre too.", "The shares of the highest filled and the lowest empty state are means over any states that are degenerate with them. Those within 0.3 eV can differ, since a flatter band nearby can outweigh that state.", "The rest of the states lies in shells that aren't named, such as most elements' outer s, or in no orbital, as between the atoms. Most metals' empty p shells aren't projected on, so their neighbours' counts and shares take in part of that weight.", "The empty d shell of Ra is projected on for the shares, and not for the counts.", "The d shell of Ra is wide enough to take in part of the neighbours' states, so its weight in the filled states can be too high.", "The values leave out spin–orbit coupling.", "The remaining notes are on the crystal's structure and ground state.", "Rough estimates, from structures that learned potentials relaxed, put some other structures of this formula higher, and DFT didn't calculate them.", "Nearly all the compounds of Ra from which the hull is built are copies of like elements' compounds, so a missing competing phase is likelier than usual.", "In our tests on compounds of Rh, Ir, Pd, Pt or Au with oxygen or a halogen, the gap in r²SCAN was typically 30 to 50% narrower than HSE06's, which may itself be too wide."], "structure": {"cell": {"a": 7.601, "c": 7.336}, "sites": [["Ra", "3a", 0, 0, 0], ["Pd", "3b", 0, 0, 0.5], ["F", "18h", 0.1154, 0.8846, 0.6591]], "relaxed_in": "r²SCAN", "starting_structure": "a guess, made by putting other elements into another crystal's structure, with its cell estimated from like compounds, by learned potentials and a fit to DFT's volumes"}, "values": {"filled_shells": {"Pd 4d": {"electrons_per_atom": 7.5, "centre_eV": -3.26, "lower_mark_eV": -5.6, "upper_mark_eV": -0.2}, "F 2p": {"electrons_per_atom": 5.6, "centre_eV": -2.49, "lower_mark_eV": -4.9, "upper_mark_eV": -0.8}}, "shares_within_0.3_eV_of_the_valence_band_top_percent": {"F 2p": 54, "Pd 4d": 43, "Ra 6d": 1, "the rest": 2}, "shares_within_0.3_eV_of_the_conduction_band_bottom_percent": {"Pd 4d": 50, "F 2p": 43, "Ra 6d": 1, "the rest": 6}, "shares_of_the_highest_filled_state_percent": {"F 2p": 58, "Pd 4d": 40, "Ra 6d": 1, "the rest": 1}, "shares_of_the_lowest_empty_state_percent": {"Pd 4d": 51, "F 2p": 40, "Ra 6d": 4, "the rest": 6}}, "ground_state": {"method": "r²SCAN", "program": "our DFT code", "energy_above_hull_meV_per_atom": 0, "magnetic_order": "none"}, "run_times": {"this_property": ["Our DFT code, r²SCAN single point with density of states, 2 runs (8 atoms, 5×5×5 k-mesh, 12×12×12 k-mesh for the density of states): 9 to 15 s each on 16 vCPUs (Intel Xeon).", "Of these, the runs added for the analysis of the shells (methods run: r²SCAN) used 2.4 vCPU-minutes.", "Of these, the runs added for the analysis of the band edges (methods run: r²SCAN) used 4.0 vCPU-minutes.", "A calculation may also rest on runs that weren't added for it."]}}